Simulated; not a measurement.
{"material": "Pm-3n Nb₃Te(110) on Fd-3m MgSc₂S₄(110)", "family": "metals on semiconductors and insulators", "design": {"substrate": "MgSc2S4", "film": "Nb3Te", "fit": 1}, "method": "One abrupt interface between two stoichiometric slabs in vacuum, at 0 K, with the film strained to the substrate. Indices are on the axes of each space group's standard setting. Each crystal was relaxed beforehand in r²SCAN+rVV10 in VASP. The learned potential PET-MAD ranked its faces and endings, and with D3 chose the arrangement, and but for magnetic metals and some other magnets set the film's thinning and inner displacements and each slab's far face, which DFT holds as they are. r²SCAN+rVV10 in our DFT code (PAW, 480 eV, dipole correction) relaxed up to 6 Å on each side of the interface, and the same atoms of each slab alone, for up to three pairs of endings. The values are those of the pair with the highest work of separation less the cost of its two cuts, which is the potential's less what the bare slabs gain in DFT. Band edges are those of the unstrained bulk crystals in HSE06, plus any spin–orbit shift from r²SCAN in VASP, lined up by the atoms' potentials in each slab's middle, and followed to the interface along any field there.", "check_against_measurements": {"summary": "The barriers were compared with published measurements on 249 pairs, whatever face was measured and with a pair's two barriers related by its measured gap, and were 0.45 eV off for electrons and 0.53 for holes (root mean square), with the largest misses on wide gaps. Their differences between two substrates under one metal beat predicting none, though for electrons only narrowly without the gaps of over 5 eV, but those between two metals on one substrate didn't: they were 0.44 eV off against 0.38, though 70% of those measured at 0.2 eV or more had the right sign. The works were compared with those of 62 pairs, mostly from liquid drops on ceramics or glass and then raised by 28% (the median by which the solid metals' calculated surface energies exceed their liquids' measured surface tensions), and were 0.76 J/m² too high on average, most of all on nitrides, SiC and diamond, and their differences were worse than predicting none (1.04 against 0.54 J/m²). The dipole is unchecked. Where two metals' barriers were calculated to differ by 0.65 eV or more, the measured difference was typically a third of that, so a ranking of metals is the calculation's, and may not hold in real contacts. The 25 electron barriers that were calculated at 0.6 eV or less, with 1.5 eV or more for holes, were 0.5 eV too low on average. About a fifth of the library was added after this comparison: most of its magnets, ordered alloys and semimetals, every crystal of over 24 atoms, and those with Pr, Nd or a noble gas. Eleven electron barriers with those metals, seven of them Cr's, were then 0.77 eV off, or 0.43 without Cr on BN, which was 2.2 eV too low. Three more were stopped unfinished.", "properties": {"electron barrier": {"bar": "missed, with an error in a change of substrate of 0.63 eV, against a bar of 0.40 and 1.31 for predicting no change", "least_change_taken_as_resolved": "0.65 eV"}, "hole barrier": {"bar": "missed, with an error in a change of substrate of 0.80 eV, against a bar of 0.40 and 1.71 for predicting no change", "least_change_taken_as_resolved": "0.8 eV"}}, "failed": {"a barrier's change between two metals on one substrate": "an error of 0.44 eV, against a bar of 0.40 and 0.38 for predicting no change", "work of separation": "an error in a change of 1.04 J/m², against a bar of 0.45 and 0.54 for predicting no change"}}, "known_limit": "Against measurements of liquid metals on crystals with a gap, this method's works of separation did worse than predicting no change. They are those of ideal, clean faces, and can be many times the measured ones, above all on diamond, SiC and nitrides. Our DFT code often warns that a k-mesh, which is shifted off Γ, lacks the crystal's symmetry. For 107 bulk crystals with that warning, the HSE06 gaps were within 0.1 eV of VASP's. Its effect on the slabs is untested.", "warnings": ["Nothing tests how far the two crystals would react in time, or whether this interface could be grown. Other faces, endings or oxygen contents can give very different values."], "caution": "Some of these results are doubtful; see the notes after them.", "substrate": {"formula": "MgSc2S4", "space_group": "Fd-3m", "lattice_lengths_A": [10.634, 10.634, 10.634], "face": "(110)", "cells_in_the_ending": 1, "outer_planes_before_relaxing": "ScS₂, Mg₂Sc₂S₄ at 2.0 Å (the cut goes through a plane of Sc₂S₄, and leaves it partly filled, with ScS₂)", "on_the_relaxed_bare_face": "each element's outermost atom lies at a depth of 0.0 Å for S, 0.4 Å for Sc and 1.5 Å for Mg", "hse06_gap_eV": 2.61, "r2scan_rvv10_gap_without_spin_orbit_coupling_eV": 1.96, "spin_orbit_coupling_included": false, "bare_ionisation_energy_eV": 6.52, "bare_electron_affinity_eV": 3.91}, "film": {"formula": "Nb3Te", "space_group": "Pm-3n", "lattice_lengths_A": [5.254, 5.254, 5.254], "face": "(110)", "cells_in_the_ending": 1, "outer_planes_before_relaxing": "Nb₂, Nb₂ at 0.9 Å, Nb₂ at 1.9 Å, Te₂ at 2.8 Å", "on_the_relaxed_bare_face": "each element's outermost atom lies at a depth of 0.0 Å for Nb and 2.7 Å for Te", "note": "The lattice lengths are the unstrained crystal's, and the bare levels the strained film's.", "bare_work_function_eV": 3.59}, "fit": "2 cells of Nb₃Te(110) on 1 of MgSc₂S₄(110), with [1-10] along [1-10], in 80.0 Å² and 134 atoms; the film is strained by +1.2% and +1.2% in the plane and −0.7% along its normal", "values": {"electron_barrier_eV": 0.08, "hole_barrier_eV": 2.53, "work_of_separation_J_per_m2": 2.22, "shortest_distance_across_A": 2.37, "interface_dipole_eV": -0.4}, "standard_errors": {"electron_barrier_eV": 0.2, "hole_barrier_eV": 0.2, "interface_dipole_eV": 0.2}, "definitions": {"electron_barrier_eV": "The substrate's conduction edge less the Fermi level.", "hole_barrier_eV": "The Fermi level less the substrate's valence edge.", "work_of_separation_J_per_m2": "The energy to part the interface into two relaxed slabs, with the film still strained.", "shortest_distance_across_A": "The shortest distance between an atom of the substrate and one of the film.", "interface_dipole_eV": "How far joining raises the film's levels against the substrate's, from where a common vacuum level puts them.", "standard_errors": "Rough allowances for tied endings, a field in a slab, charge in r²SCAN's bands or a semimetal's gap on the k-mesh. They aren't statistical, and leave out the method's own error."}, "search": ["the learned potential PET-MAD, with D3's dispersion, relaxed 30 placings of 3 pairs of endings, and has a work of separation of 2.62 J/m² for this one", "MgSc₂S₄ ends, before relaxing and in one cell of its face, in ScS₂, Mg₂Sc₂S₄ at 2.0 Å (the cut goes through a plane of Sc₂S₄, and leaves it partly filled, with ScS₂)", "Nb₃Te ends, before relaxing and in one cell of its face, in Nb₂, Nb₂ at 0.9 Å, Nb₂ at 1.9 Å, Te₂ at 2.8 Å"], "other_endings": ["in the same DFT with Nb₃Te ending in Te, Nb₂ at 0.9 Å, Nb₂ at 1.9 Å, Nb₂ at 2.8 Å (the cut goes through a plane of Te₂, and leaves it partly filled, with Te), which ranks 0.86 J/m² behind: electron barrier 0.26 eV, hole barrier 2.35 eV, dipole −0.24 eV and work of separation 1.37 J/m², with a bare work function of 3.93 eV for Nb₃Te and Nb–S nearest across (its joined cell's furthest atom, of S, moved 0.84 Å; less sure, for charge in r²SCAN's own bands and a rearranged bare slab)"], "bonding": "shortest distance across 2.37 Å (Nb–S, the film's atom first); contacts within 1.17 times their covalent radii and 0.7 Å of both atoms' shortest: Nb–S 20.0 per nm² at 2.37–2.68 Å, Nb–Sc 8.8 per nm² at 2.87–3.35 Å, Nb–Mg 5.0 per nm² at 2.87–3.18 Å", "structure": {"cell_A": [[7.52, 0.0, 0.0], [0.0, 10.634, 0.0], [0.0, 0.0, 46.08]], "symbols": "S Sc S Mg Mg Sc Sc S S S S S S Sc Sc S S Mg Mg Sc Sc S S S S S S Sc Sc S S Mg Mg Sc Sc S S S S S S Sc Sc S S Mg Mg Sc Sc S S S S S S Sc Sc S S Mg Mg Sc Sc S S S S S Sc S Te Te Nb Nb Nb Nb Nb Nb Te Te Nb Nb Nb Nb Nb Nb Te Te Nb Nb Nb Nb Nb Nb Te Te Nb Nb Nb Nb Nb Nb Te Te Nb Nb Nb Nb Nb Nb Te Te Nb Nb Nb Nb Nb Nb Te Te Nb Nb Nb Nb Nb Nb Te Te Nb Nb Nb Nb Nb Nb", "substrate_atoms": 70, "positions_from_the_learned_potential_A": [[3.78, 6.37, 6.63], [3.76, 4.11, 7.15], [3.76, 1.55, 6.97], [3.76, 7.93, 8.46], [7.52, 5.18, 9.04], [2.06, 1.17, 8.81], [5.46, 1.18, 8.81], [5.6, 3.83, 8.77], [5.71, 9.4, 8.71], [1.92, 3.83, 8.76], [1.8, 9.39, 8.71], [3.76, 1.48, 10.58], [0.0, 1.29, 10.36], [0.0, 9.35, 10.48], [3.76, 4.07, 10.66], [3.76, 6.58, 10.68], [7.52, 6.78, 10.72], [0.0, 2.66, 12.47], [3.76, 0.0, 12.47], [5.64, 6.65, 12.47], [1.88, 6.65, 12.47], [1.77, 9.23, 12.47], [1.99, 4.07, 12.47], [5.75, 9.23, 12.47], [5.53, 4.07, 12.47], [0.0, 6.72, 14.24], [3.76, 6.57, 14.24], [3.76, 3.99, 14.35], [0.0, 9.3, 14.35], [0.0, 1.25, 14.46], [3.76, 1.41, 14.46], [3.76, 7.98, 16.23], [0.0, 5.32, 16.23], [1.88, 1.33, 16.23], [5.64, 1.33, 16.23], [5.53, 3.91, 16.23], [5.75, 9.38, 16.23], [1.99, 3.91, 16.23], [1.77, 9.38, 16.23], [3.76, 1.41, 18.0], [0.0, 1.25, 18.0], [0.0, 9.3, 18.11], [3.76, 3.99, 18.11], [3.76, 6.57, 18.22], [0.0, 6.72, 18.22], [0.01, 2.56, 20.0], [3.76, 10.57, 19.79], [5.66, 6.61, 20.02], [1.85, 6.56, 20.03], [1.83, 9.14, 20.33], [1.93, 4.04, 19.98], [5.71, 9.17, 19.98], [5.6, 4.05, 19.91], [7.5, 6.84, 21.91], [3.76, 6.31, 21.85], [3.83, 3.74, 21.56], [7.3, 9.38, 21.91], [7.08, 1.24, 21.98], [3.22, 1.32, 21.63], [3.03, 8.66, 22.55], [7.41, 7.31, 24.47], [0.17, 2.18, 24.33], [4.91, 0.96, 23.3], [5.51, 3.61, 23.67], [5.34, 9.12, 23.64], [1.05, 4.75, 24.55], [1.17, 10.12, 24.38], [2.69, 2.26, 24.61], [3.6, 5.12, 24.46], [2.54, 7.44, 24.62], [3.74, 10.19, 39.45], [7.5, 2.22, 39.45], [2.89, 2.22, 38.49], [0.84, 10.19, 38.49], [5.62, 0.89, 37.56], [5.62, 3.55, 37.56], [0.98, 2.23, 36.72], [2.74, 10.2, 36.72], [7.5, 10.2, 35.77], [3.74, 2.22, 35.77], [6.55, 2.22, 34.89], [4.68, 10.2, 34.89], [1.86, 0.89, 33.95], [1.86, 3.55, 33.95], [4.68, 2.22, 33.02], [6.56, 10.2, 33.02], [3.74, 10.2, 32.1], [7.5, 2.22, 32.1], [2.8, 2.22, 31.18], [0.92, 10.2, 31.18], [5.63, 0.89, 30.27], [5.62, 3.55, 30.28], [0.93, 2.21, 29.32], [2.8, 10.19, 29.31], [7.51, 10.19, 28.41], [3.75, 2.22, 28.46], [6.63, 2.2, 27.5], [4.7, 10.21, 27.47], [1.9, 0.88, 26.61], [1.85, 3.55, 26.69], [4.76, 2.36, 25.8], [6.58, 10.2, 25.68], [3.74, 4.88, 39.45], [7.5, 7.53, 39.45], [2.89, 7.54, 38.49], [0.84, 4.88, 38.49], [5.62, 6.21, 37.56], [5.62, 8.87, 37.56], [0.98, 7.54, 36.72], [2.74, 4.88, 36.72], [7.5, 4.88, 35.77], [3.74, 7.54, 35.77], [6.55, 7.54, 34.89], [4.68, 4.88, 34.89], [1.86, 6.21, 33.95], [1.86, 8.87, 33.95], [4.68, 7.54, 33.02], [6.56, 4.88, 33.02], [3.74, 4.88, 32.1], [7.5, 7.54, 32.1], [2.8, 7.54, 31.18], [0.92, 4.88, 31.18], [5.61, 6.22, 30.28], [5.63, 8.87, 30.26], [0.91, 7.54, 29.32], [2.78, 4.89, 29.33], [7.46, 4.87, 28.45], [3.73, 7.55, 28.42], [6.56, 7.53, 27.46], [4.64, 4.91, 27.49], [1.8, 6.2, 26.69], [1.83, 8.87, 26.58], [4.68, 7.78, 25.73], [6.47, 4.84, 25.74]], "relaxed_positions_A": [[3.78, 6.37, 6.63], [3.76, 4.11, 7.15], [3.76, 1.55, 6.97], [3.76, 7.93, 8.46], [7.52, 5.18, 9.04], [2.06, 1.17, 8.81], [5.46, 1.18, 8.81], [5.6, 3.83, 8.77], [5.71, 9.4, 8.71], [1.92, 3.83, 8.76], [1.8, 9.39, 8.71], [3.76, 1.48, 10.58], [0.0, 1.29, 10.36], [0.0, 9.35, 10.48], [3.76, 4.07, 10.66], [3.76, 6.58, 10.68], [7.52, 6.78, 10.72], [0.0, 2.66, 12.47], [3.76, 0.0, 12.47], [5.64, 6.65, 12.47], [1.88, 6.65, 12.47], [1.77, 9.23, 12.47], [1.99, 4.07, 12.47], [5.75, 9.23, 12.47], [5.53, 4.07, 12.47], [0.0, 6.72, 14.24], [3.76, 6.57, 14.24], [3.76, 3.99, 14.35], [0.0, 9.3, 14.35], [0.0, 1.25, 14.46], [3.76, 1.41, 14.46], [3.76, 7.98, 16.23], [0.0, 5.32, 16.23], [1.88, 1.33, 16.23], [5.64, 1.33, 16.23], [5.53, 3.91, 16.23], [5.75, 9.38, 16.23], [1.99, 3.91, 16.23], [1.77, 9.38, 16.23], [3.76, 1.41, 18.0], [0.0, 1.25, 18.0], [0.0, 9.3, 18.11], [3.76, 3.99, 18.11], [3.76, 6.57, 18.22], [0.0, 6.72, 18.22], [0.03, 2.55, 20.03], [3.76, 10.56, 19.79], [5.67, 6.61, 20.03], [1.84, 6.53, 20.04], [1.83, 9.13, 20.28], [1.95, 4.02, 19.95], [5.72, 9.17, 19.98], [5.63, 4.05, 19.87], [7.51, 6.82, 21.89], [3.76, 6.28, 21.84], [3.89, 3.7, 21.56], [7.32, 9.4, 21.92], [7.09, 1.24, 22.0], [3.22, 1.3, 21.63], [3.15, 8.6, 22.49], [7.3, 7.25, 24.43], [0.13, 2.22, 24.35], [4.89, 0.95, 23.35], [5.45, 3.59, 23.69], [5.37, 9.1, 23.62], [1.1, 4.75, 24.56], [1.08, 10.18, 24.49], [2.63, 2.16, 24.66], [3.67, 5.26, 24.42], [2.46, 7.53, 24.62], [3.71, 10.2, 39.5], [7.46, 2.22, 39.5], [2.85, 2.23, 38.55], [0.8, 10.2, 38.55], [5.58, 0.9, 37.62], [5.59, 3.56, 37.62], [0.94, 2.23, 36.78], [2.71, 10.21, 36.77], [7.46, 10.21, 35.83], [3.71, 2.23, 35.83], [6.52, 2.23, 34.94], [4.65, 10.2, 34.94], [1.83, 0.9, 34.0], [1.83, 3.56, 34.0], [4.65, 2.23, 33.07], [6.52, 10.2, 33.07], [3.7, 10.2, 32.16], [7.47, 2.23, 32.16], [2.76, 2.23, 31.24], [0.89, 10.2, 31.24], [5.59, 0.9, 30.33], [5.59, 3.56, 30.33], [0.9, 2.22, 29.36], [2.76, 10.21, 29.35], [7.46, 10.2, 28.49], [3.73, 2.23, 28.53], [6.56, 2.22, 27.52], [4.65, 10.22, 27.52], [1.86, 0.9, 26.67], [1.86, 3.56, 26.71], [4.68, 2.41, 25.81], [6.53, 10.19, 25.73], [3.71, 4.88, 39.5], [7.46, 7.54, 39.5], [2.85, 7.55, 38.55], [0.8, 4.88, 38.55], [5.58, 6.22, 37.62], [5.59, 8.88, 37.62], [0.94, 7.55, 36.78], [2.71, 4.89, 36.77], [7.46, 4.89, 35.83], [3.71, 7.55, 35.83], [6.52, 7.55, 34.94], [4.65, 4.89, 34.94], [1.83, 6.22, 34.0], [1.83, 8.87, 34.0], [4.65, 7.54, 33.07], [6.52, 4.89, 33.07], [3.7, 4.89, 32.16], [7.47, 7.54, 32.16], [2.76, 7.55, 31.24], [0.89, 4.89, 31.24], [5.59, 6.22, 30.32], [5.59, 8.88, 30.32], [0.88, 7.54, 29.35], [2.76, 4.91, 29.36], [7.44, 4.88, 28.5], [3.71, 7.55, 28.48], [6.53, 7.54, 27.48], [4.64, 4.91, 27.51], [1.77, 6.21, 26.69], [1.79, 8.89, 26.64], [4.61, 7.82, 25.74], [6.51, 4.83, 25.76]], "largest_force_eV_per_A": 0.066}, "notes_on_the_results": {"warnings": ["MgSc₂S₄'s bare levels, and so the dipole, are those of its partly filled plane, and may be far from a real surface's. So may the line-up, where the crystals hardly bond.", "The Fermi level has reached r²SCAN's own conduction band, whose carriers hold it back, so the barriers are less sure. The edges are read just behind the relaxed atoms.", "The joined cell has rearranged, moving an atom of Mg in MgSc₂S₄ by 2.1 Å, and another search could end elsewhere.", "Alone, the slab of MgSc₂S₄ has rearranged, moving an atom of Mg by 1.9 Å. Its bare levels are that slab's, and the work is measured against it."]}, "run_times": ["structure search with the learned potential PET-MAD and D3 (134 atoms): 368 s on 16 vCPUs (AMD EPYC).", "r²SCAN+rVV10 potentials and edges of a bulk crystal in our DFT code (14 atoms): 10 s on 16 vCPUs (AMD EPYC).", "HSE06 band edges of a bulk crystal in our DFT code (14 atoms): 12 s on 16 vCPUs (AMD EPYC).", "r²SCAN+rVV10 relaxation of a slab in our DFT code, 5 runs (64 to 134 atoms): 40 to 213 s each on 16 vCPUs (AMD EPYC, Intel Xeon).", "r²SCAN+rVV10 single point of a slab in our DFT code, 5 runs (64 to 134 atoms): 58 to 413 s each on 16 vCPUs (AMD EPYC)."]}